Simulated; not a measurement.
{"formula": "V3Fe", "space_group": "P4/mmm", "property": "magnetic ground state among collinear orders", "method": {"name": "r²SCAN", "program": "dft", "known_error": "On metals of V to Ni other than oxides and halides in our tests, it told rightly whether a magnet has a net moment or is an antiferromagnet in 82 of 96, made strong magnets' net moments 14% too large on average, and gave moments to 13 of 22 that have no magnetic order. Its competing phases and elements may have used any of our builds. Put on one zero, their energies agreed within 0.13 meV per atom in nine of ten, but about one magnetic run in fifty ended in another state."}, "notes": ["The moments are spins alone, and a site's is that within a sphere whose radius is about 0.4 of its atom's shortest bond.", "A label such as V1 counts that element's sites, in the structure's order.", "The polarisation is averaged over about 0.1 eV.", "Moments that are too large can reverse the polarisation's sign, as they do in iron.", "In our tests r²SCAN made most magnetic metals' net moments too large, a few by over half. A weak moment can be several times too large, and even a large one may not be real."], "caution": "Some of these results are doubtful; see the notes after them.", "structure": {"cell": {"a": 2.941, "c": 5.892}, "sites": [["V", "1a", 0, 0, 0], ["V", "2h", 0.5, 0.5, 0.2543], ["Fe", "1b", 0, 0, 0.5]], "relaxed_in": "r²SCAN", "starting_structure": "a guess, made by putting other elements into another crystal's structure, and relaxing or resizing it with learned potentials"}, "values": {"magnetic_order": "ferrimagnetic", "kind_of_order_is_decided_in_this_method": true, "net_moment_μB_per_formula_unit": 0.17, "magnetisation_T": 0.04, "site_moments_μB": {"V1": 0.39, "V2": -0.89, "Fe": 2.03}, "spin_polarisation_at_fermi_level_percent": 23, "list_of_orders": [{"order": "the ground state's order (spins opposed in all of the Fe–V2 pairs at 2.53 Å, none of the Fe–Fe pairs at 2.94 Å and none at 5.90 Å)", "energy_meV_per_magnetic_atom": 0}, {"order": "spins opposed in half of the Fe–Fe pairs at 2.94 Å and none at 5.90 Å (no moment on V and 1.3 μB on Fe)", "energy_meV_per_magnetic_atom": 52}, {"order": "spins opposed in half of the Fe–Fe pairs at 2.94 Å and all at 5.90 Å (no moment on V and 1.3 μB on Fe)", "energy_meV_per_magnetic_atom": 54}]}, "ground_state": {"method": "r²SCAN", "program": "dft", "energy_above_hull_meV_per_atom": 0}, "notes_on_the_results": {"notes": ["By their coarse meshes of k-points, the list's energies can be several meV off.", "Spins are opposed in all of the Fe–V2 pairs at 2.53 Å and in none of the V2–V2 pairs at 2.89 Å.", "This is the lowest state found from 24 collinear starts. The list's distances and energies, per magnetic atom, are from rougher runs with fewer k-points, on the structure relaxed from parallel spins. Some spins of a parallel start turned over by themselves, so there is no relaxed parallel state to compare with. The list leaves out further states, from +65 up. The atoms that count as magnetic here are 2/3 of the V and all of the Fe."]}}